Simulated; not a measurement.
{"formula": "Li2CeCl6", "space_group": "P-31c", "property": "orbital make-up of the electronic states", "method": {"name": "r²SCAN+rVV10, with Löwdin's projections of the states", "program": "our DFT code", "known_error": "In our tests on 61 crystals, our DFT code and VASP agreed within 0.05 eV on a centre and 1 point on a share nine times in ten, but another choice of orbitals often changes a share by 10 to 60% of itself, and typically moves a centre by 0.1 eV, or by 0.3 for an early metal's d and 0.7 for a metal's p."}, "notes": ["Our DFT code projects the states on free atoms' orbitals, made orthogonal by Löwdin's method, and our own script averages over energy, so counts and shares are approximate.", "A shell's centre is the mean energy of the middle 80% of its filled states, over all its element's atoms, and its marks are the means around their 10% and 90% points. Its count includes its share of the bonds, so a formally empty shell has one too.", "Energies are from the valence-band top, and states are counted down to −12 eV, or −17 for Ce 5d and Cl 3p. A shell may have gaps between its marks, so its centre is a mean and needn't be a level. Weight in a distant band can pull a mark far out, and the centre too.", "The shares of the highest filled and the lowest empty state are means over any states that are degenerate with them. Those within 0.3 eV can differ, since a flatter band nearby can outweigh that state.", "The rest of the states lies in shells that aren't named, such as most elements' outer s, or in no orbital, as between the atoms. Most metals' empty p shells aren't projected on, so their neighbours' counts and shares take in part of that weight.", "The d shell of Ce is wide enough to take in part of the neighbours' states, so its weight in the filled states can be too high.", "These states are calculated without spin–orbit coupling, which would split Ce 4f.", "The remaining notes are on the crystal's structure and ground state.", "The gap of a halide in r²SCAN+rVV10 is typically 25 to 35% too narrow, by our tests."], "values": {"filled_shells": {"Ce 5d": {"electrons_per_atom": 2.0, "centre_eV": null, "lower_mark_eV": null, "upper_mark_eV": -0.9}, "Ce 4f": {"electrons_per_atom": 1.0, "centre_eV": -0.58, "lower_mark_eV": -1.3, "upper_mark_eV": -0.2}, "Cl 3p": {"electrons_per_atom": 5.4, "centre_eV": -1.06, "lower_mark_eV": -2.2, "upper_mark_eV": -0.2}}, "shares_within_0.3_eV_of_the_valence_band_top_percent": {"Cl 3p": 96, "Ce 4f": 3, "Ce 5d": 1, "the rest": 1}, "shares_within_0.3_eV_of_the_conduction_band_bottom_percent": {"Ce 4f": 97, "Cl 3p": 3}, "shares_of_the_highest_filled_state_percent": {"Cl 3p": 90, "Ce 4f": 9, "the rest": 1}, "shares_of_the_lowest_empty_state_percent": {"Ce 4f": 100}}, "structure": {"cell": {"a": 6.517, "c": 11.685}, "sites": [["Li", "2a", 0, 0, 0.25], ["Li", "2c", "1/3", "2/3", 0.25], ["Ce", "2d", "2/3", "1/3", 0.25], ["Cl", "12i", 0.007, 0.3333, 0.1294]], "relaxed_in": "r²SCAN+rVV10", "starting_structure": "a guess, made by putting other elements into another crystal's structure, and relaxing or resizing it with learned potentials"}, "ground_state": {"method": "r²SCAN+rVV10", "program": "our DFT code", "energy_above_hull_meV_per_atom": 19, "magnetic_order": "none"}, "notes_on_the_results": {"notes": ["Part of Ce 5d lies far down, among the s bands, which pull its lower mark down to −13.3 eV, and can pull its centre too, which comes out at −3.57 eV, so neither is given as a value."]}, "run_times": {"this_property": ["Our DFT code, r²SCAN+rVV10 single point with density of states (18 atoms, 75 k-points, 500-point k-mesh for the density of states): 23 s on 16 vCPUs (AMD EPYC)."]}}